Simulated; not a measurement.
{"formula": "Zr3Ti3SiAs2", "space_group": "P-62m", "property": "plasma frequency and Fermi velocity", "method": {"name": "r²SCAN", "program": "The DFT code and BoltzTraP2 26.3.1", "known_error": "In our tests on 28 metals, its plasma frequencies missed the measured ones by 13% in the median and were mostly too high, most of all in the magnets Fe and FeSn, at 1.7 and 2.6 times the measured."}, "notes": ["BoltzTraP2 interpolated the bands from 126 irreducible k-points. The sums over the Fermi surface are at 300 K, without spin–orbit coupling. The plasma frequency is Drude's, unscreened. All electrons are taken to have one mean free path λ, which isn't calculated. Correlations that make electrons heavier are left out."], "values": {"plasma_frequency_eV": 1.83, "rms_fermi_velocity_1e5_m_per_s": 2.69, "resistivity_times_mean_free_path_1e-16_ohm_m2": 41.8, "lowest_plasma_frequency_eV": 1.79, "highest_plasma_frequency_eV": 1.85, "resistivity_times_mean_free_path_along_best_axis_1e-16_ohm_m2": 40.6, "resistivity_times_mean_free_path_along_worst_axis_1e-16_ohm_m2": 44.5}, "structure": {"cell": {"a": 6.959, "c": 3.779}, "sites": [["Zr", "3f", 0.4066, 0, 0], ["Ti", "3g", 0.7584, 0, 0.5], ["Si", "1a", 0, 0, 0], ["As", "2d", "1/3", "2/3", 0.5]], "relaxed_in": "r²SCAN", "starting_structure": "a guess, made by putting other elements into another crystal's structure, and relaxing or resizing it with learned potentials"}, "ground_state": {"method": "r²SCAN", "program": "dft", "energy_above_hull_meV_per_atom": 0, "magnetic_order": "none"}, "notes_on_the_results": {"notes": ["The plasma frequency is 1.85 eV in the ab plane and 1.79 along c, with a root mean square of 1.83. On their own k-mesh, these sums have 0.31 states per eV and atom at the Fermi level.", "The resistivity times λ is 40.6 × 10⁻¹⁶ Ω m² in the ab plane and 44.5 along c, with a harmonic mean of 41.8."]}, "run_times": {"this_property": ["r²SCAN single point with band energies, 2 runs (9 atoms, 396 k-points): 24 s (bands at 56 k-points) and 36 s (bands at 126 k-points) on 4 vCPUs (AMD EPYC).", "r²SCAN single point with band energies (9 atoms, 396 k-points, bands at 320 k-points): 17 s on 16 vCPUs (AMD EPYC).", "BoltzTraP2, band interpolation and Boltzmann transport, 2 runs (9 atoms, 5 bands): 4 s (56 irreducible k-points) and 4 s (126 irreducible k-points) on 4 vCPUs (AMD EPYC).", "Together these used 9.1 vCPU-minutes."]}}